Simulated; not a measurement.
{"formula": "NiPSe", "space_group": "Pmn2_1", "property": "plasma frequency and Fermi velocity", "method": {"name": "r²SCAN", "program": "The DFT code and BoltzTraP2 26.3.1", "known_error": "In our tests on 28 metals, its plasma frequencies missed the measured ones by 13% in the median and were mostly too high, most of all in the magnets Fe and FeSn, at 1.7 and 2.6 times the measured."}, "notes": ["BoltzTraP2 interpolated the bands from 350 irreducible k-points. The sums over the Fermi surface are at 300 K, without spin–orbit coupling. The plasma frequency is Drude's, unscreened. All electrons are taken to have one mean free path λ, which isn't calculated. Correlations that make electrons heavier are left out."], "values": {"plasma_frequency_eV": 4.27, "rms_fermi_velocity_1e5_m_per_s": 4.23, "resistivity_times_mean_free_path_1e-16_ohm_m2": 12.5, "lowest_plasma_frequency_eV": 4.08, "highest_plasma_frequency_eV": 4.46, "resistivity_times_mean_free_path_along_best_axis_1e-16_ohm_m2": 11.1, "resistivity_times_mean_free_path_along_worst_axis_1e-16_ohm_m2": 13.4}, "structure": {"cell": {"a": 3.566, "b": 4.718, "c": 5.652}, "sites": [["P", "2a", 0, 0.0434, 0], ["Ni", "2a", 0, 0.2212, 0.3736], ["Se", "2a", 0, 0.4428, 0.7564]], "relaxed_in": "r²SCAN", "starting_structure": "a guess, made by putting other elements into a known structure and scaling its cell"}, "ground_state": {"method": "r²SCAN", "program": "dft", "energy_above_hull_meV_per_atom": 54, "magnetic_order": "none"}, "notes_on_the_results": {"notes": ["The plasma frequency is 4.46 eV along c, 4.25 along b and 4.08 along a, with a root mean square of 4.27. On their own k-mesh, these sums have 0.62 states per eV and atom at the Fermi level.", "The resistivity times λ is 11.1 × 10⁻¹⁶ Ω m² along c, 13.3 along a and 13.4 along b, with a harmonic mean of 12.5.", "The remaining notes are on the crystal's structure and ground state.", "Another structure of this formula, one built by analogy with a form of PdPSe, in space group Pbcn, lies 26 meV per atom below the crystal."]}, "run_times": {"this_property": ["r²SCAN single point with band energies, 2 runs (6 atoms, 480 k-points): 21 s (bands at 320 k-points) and 27 s (bands at 140 k-points) on 4 vCPUs.", "r²SCAN single point with band energies (6 atoms, 480 k-points, bands at 350 k-points): 14 s on 16 vCPUs (Intel Xeon).", "BoltzTraP2, band interpolation and Boltzmann transport, 2 runs (6 atoms): 4 s (4 bands, 140 irreducible k-points) and 5 s (5 bands, 350 irreducible k-points) on 4 vCPUs (AMD EPYC).", "Together these used 7.5 vCPU-minutes."]}}